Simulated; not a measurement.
{"film": "amorphous In–Ga–Zn oxide (In:Ga:Zn = 3:2:1)", "defect": "two H in an oxygen vacancy", "series": "Pairs of H in oxygen vacancies in amorphous In–Ga–Zn oxide (In:Ga:Zn = 3:2:1), from site to site", "method": "Plane-wave PAW DFT in our DFT code, at the one k-point (¼, ¼, ¼) and at the film's own fixed lattice. r²SCAN found the structures, with the middle of a smooth cutoff at 330 eV in the searches and then at 540 eV. HSE06, DD-PBE0 and HISS are single points at those structures, at 510 eV. DD-PBE0 has 1/ε∞ = 0.267 of exact exchange, by the film's calculated ε∞, and HISS is a double range-separated hybrid. An even number of electrons was relaxed without spin, and then tested for a lower magnetic state in r²SCAN, but in the hybrids only at saddles with a narrow gap. \"HSE06, relaxed\" is no single point, but has each structure converged again in HSE06. At each charge DFT relaxed starting structures about the site, and for a full shell that stayed there a learned potential proposed more. The lowest form at the site was taken, which needn't be the lowest in the cell. Where hops were searched, it then settled, step by step, into any lower minimum that it reaches with its electrons kept, either over less than 0.2 eV or, if that minimum is no hop away, by a way no higher than its lowest hop. Values are for the settled form unless they say otherwise. At charge 0 only forms with both H on metals were searched, and others may lie lower. At +2, which was searched less widely, the pair is H₂, or one H on metal with a hydroxyl near it. A hop moves an O or H by over 1.5 Å to another site, or changes what an H is bonded to. It keeps any trapped electrons at every minimum and saddle on its way, and in r²SCAN has a barrier back of at least 0.15 eV. Its barrier is r²SCAN's highest saddle over the start, with no zero-point energy or correction for images. Where it has several, those within 0.1 eV of that one were tested too, and some lower ones, as where its prefactor is large. Its rate adds the waiting time over any of them that lengthens the wait by a quarter or more in some method. An untested one may still be the slowest. A rate is along that one way, and counts no time in any minimum but the start. A hop's end may fall further. A single hop may be undone, so these aren't the activation energies of diffusion. Climbing-image nudged elastic bands (NEBs) ran towards the likeliest neighbouring minima. A saddle was sought at each hump, and any that converged was relaxed down both sides, until saddles, or NEBs with no hump, joined the two ends, or a few rounds had run. The lowest hops found are given, with each sort of end in turn. Rates are from harmonic transition-state theory with quantum modes and no thermal expansion, times Skodje and Truhlar's tunnelling factor for a parabolic barrier. A prefactor is one saddle's rate divided by exp(−barrier/kT), so it includes the zero-point energy, which the barrier leaves out. Every method's rate has r²SCAN's prefactor, in which any other mode within 15 cm⁻¹ of zero counts as 15. The modes are the whole cell's, at the lower cutoff. Structures and charges are r²SCAN's. In, Ga and Zn count as bonded to O within 2.65, 2.35 and 2.5 Å, and to H within 2.45, 2.2 and 2.25. A bond to O is broken or made if it passes that by 0.15 Å on both sides. Coordinates are in Å from the O, the vacant site, the H or the middle of two H.", "film's_making": "The film is modelled by 8 cubic, periodic and stoichiometric cells of 174 atoms, with no surface and no hydrogen of their own. A learned potential cooled each from a melt, at 10 K/ps from 1,900 to 700 K, at no pressure. r²SCAN relaxed the cells to zero pressure, though a cube keeps a shear stress of about 1 GPa, and aged them: it put a vacancy (neutral, and +2) or a proton at each O, or a hydride beside each metal atom, relaxed, undid that and relaxed again, and kept any form that was over 0.04 eV lower with no O–O or metal–metal bond. A wider search can still find lower ones. A sputtered or ALD film isn't made so, and its structure may differ.", "known_errors": "At 34 sites r²SCAN's search was repeated with twice the effort and another seed. Of their 50 lowest barriers, 37 stayed within 0.05 eV. The rest moved by a median of 24%, and three several-fold, mostly as the defect began in another form. At the full cutoff and with opposite finite differences, 12 hops' r²SCAN prefactors moved by 0.08 of a decade (root mean square; 20%), but the harmonic approximation itself wasn't tested. Converged again in cells eight times as large, in r²SCAN at the lower cutoff, 61 barriers moved by 0.10 eV (root mean square; 12% of their mean), and most where the defect rearranges the film widely. Nine more had saddles whose filled level lay over r²SCAN's conduction edge or within 0.3 eV of it, and at least four of those ionised. Even with their electrons kept at the defect, the nine fell by 25% on average (17% in HSE06 at those structures), and two by over 75%. At the same structures, 31 r²SCAN barriers differed in VASP by 0.05 eV (root mean square; 6%). Against the RPA at the same structures, 36 barriers of defects with H were on average 12% lower in r²SCAN, and 7 to 8% in HSE06 and DD-PBE0, while HISS's scattered by 12%. For 24 of bare vacancies, the root mean square difference was 5% in HSE06 and DD-PBE0, 10% in r²SCAN and 14% in HISS.", "lab_check": "We found no measured barrier or rate that is known to be this defect's, so these values are unchecked. Models of films' anneals and transistors' drift that were built on like calculations have missed their tests against measurements.", "cell": {"atoms": "In36 Ga24 Zn12 O102", "side_Å": 13.07, "film's_density_g/cm³": 6.15}, "site": "cell 1, site 157 (In2GaZn), an O that was chosen at random, apart from its cell's others", "charges": [{"charge": "0", "start": {"vacant_O_site_in_the_perfect_film": {"its_metals_(and_how_many_O_each_has)": "Ga at 1.88 Å (4 O), Zn at 1.98 Å (4 O), In at 2.36 Å (5 O), In at 2.58 Å (5 O)", "Bader_charge_e": -1.29, "electron's_potential_energy_over_the_mean_at_O_eV": -0.31}, "hydrogen_is": "two H on metals", "hydrogen": [{"nearest_O_Å": 2.633, "its_metals": "Ga at 1.59 Å (3 O), Zn at 1.94 Å (4 O)", "other_H_Å": 2.236, "Bader_charge_e": -0.44}, {"nearest_O_Å": 2.487, "its_metals": "In at 1.81 Å (4 O), Zn at 1.92 Å (4 O)", "other_H_Å": 2.236, "Bader_charge_e": -0.41}]}, "search": "61 relaxations at neighbouring places, 25 NEBs and 27 saddles", "ionising": "It can give electrons to the conduction band, as it becomes one H on metal and a hydroxyl. In r²SCAN the lowest such way found has its top 0.72 eV over the start. That is only an upper bound, and has no rate, since the band lies well over its true edge at this k-point. That way is lower than any hop that was found at this charge, so in r²SCAN it would probably ionise first.", "hops": [{"hop": "H moves among the metals", "saddles_on_the_way": 1, "H_moves_Å": [1.53, 2.56], "film's_change": {"furthest_move": "O by 2.14 Å", "move_over_0.5_Å": "2 O and 1 Ga", "bonds_broken": "1 In–O and 1 Zn–O", "bonds_made": "1 In–O and 1 Zn–O"}, "saddle": {"its_unstable_mode_moves_most": "O", "hydrogen": [{"nearest_O_Å": 2.628, "its_metals": "Ga at 1.70 Å (3 O), Zn at 1.98 Å (4 O)", "other_H_Å": 3.542, "Bader_charge_e": -0.49}, {"nearest_O_Å": 2.557, "its_metals": "In at 1.78 Å (4 O), Zn at 1.99 Å (5 O)", "other_H_Å": 3.542, "Bader_charge_e": -0.4}], "moving_O's_metals": "Ga at 1.78 Å (3 O), Zn at 1.88 Å (4 O)", "atoms_within_3.5_Å_of_the_moving_O_xyz": "O 0.00 0.00 0.00; Ga -0.28 -1.41 1.05; Zn 0.51 1.15 -1.40; Zn 1.62 -1.59 -1.19; H 1.03 -2.36 0.53; O -2.01 -1.98 0.53; O 1.19 -0.29 -2.59; O -0.29 2.85 -0.98; O -0.67 -1.31 2.84; O -0.36 -2.52 -2.00; In -2.95 1.36 -0.13; O 2.22 2.27 -0.87; O -2.27 1.68 1.88; O 3.33 -0.59 -0.41", "imaginary_wavenumber_cm⁻¹": 178}, "end": {"hydrogen_is": "two H on metals", "hydrogen": [{"nearest_O_Å": 2.428, "its_metals": "Ga at 1.63 Å (3 O), In at 2.09 Å (4 O)", "other_H_Å": 3.279, "Bader_charge_e": -0.47}, {"nearest_O_Å": 2.573, "its_metals": "In at 1.79 Å (4 O), Zn at 1.94 Å (5 O)", "other_H_Å": 3.279, "Bader_charge_e": -0.41}]}, "end_over_the_start_eV": {"r²SCAN": 0.43, "HSE06": 0.51, "DD-PBE0": 0.52, "HISS": 0.62, "HSE06, relaxed": 0.52}, "barrier_eV": {"r²SCAN": 0.9, "HSE06": 0.97, "DD-PBE0": 0.99, "HISS": 1.1, "HSE06, relaxed": 0.98}, "barrier's_range_across_methods": {"eV": 0.2, "percent_of_their_mean": 20}, "zero-point_change_eV": -0.04, "rates": {"100 °C": {"prefactor_THz": 4.0, "log10_of_the_rate_per_second": {"r²SCAN": 0.4, "HSE06": -0.6, "DD-PBE0": -0.7, "HISS": -2.2, "HSE06, relaxed": -0.6}, "range_in_decades": 2.6, "H's_rate_over_D's": 1.1}, "250 °C": {"prefactor_THz": 3.1, "log10_of_the_rate_per_second": {"r²SCAN": 3.8, "HSE06": 3.1, "DD-PBE0": 3.0, "HISS": 1.9, "HSE06, relaxed": 3.1}, "range_in_decades": 1.9, "H's_rate_over_D's": 1.1}, "400 °C": {"prefactor_THz": 2.7, "log10_of_the_rate_per_second": {"r²SCAN": 5.7, "HSE06": 5.1, "DD-PBE0": 5.0, "HISS": 4.2, "HSE06, relaxed": 5.1}, "range_in_decades": 1.5, "H's_rate_over_D's": 1.1}}}, {"hop": "from two H on metals to H₂", "saddles_on_the_way": 1, "H_moves_Å": [4.07, 1.79], "film's_change": {"furthest_move": "Ga by 0.39 Å"}, "saddle": {"its_unstable_mode_moves_most": "H", "hydrogen": [{"nearest_O_Å": 2.93, "its_metals": "Ga at 2.14 Å (3 O), In at 2.44 Å (4 O)", "other_H_Å": 0.877, "Bader_charge_e": -0.01}, {"nearest_O_Å": 2.639, "its_metals": "In at 1.97 Å (4 O)", "other_H_Å": 0.877, "Bader_charge_e": -0.22}], "atoms_within_3.5_Å_of_the_moving_H_xyz": "H 0.00 0.00 0.00; H 0.37 -0.76 -0.23; Ga -1.54 1.37 0.56; In -0.10 -2.23 0.98; Zn 1.03 0.90 -2.08; O -1.63 -0.22 -2.43; O -2.12 -1.97 0.62; In 1.87 1.95 1.22; O 2.28 1.82 -0.81; O 1.77 -1.73 1.85; O 1.21 -0.90 -2.73; O -0.62 -1.40 2.91; O -3.28 0.56 0.07; In -2.95 -1.16 -1.13; O -2.13 1.11 2.37; O -0.68 -2.82 -1.73; Ga -0.48 -1.57 -3.05; O 1.09 1.43 2.99", "imaginary_wavenumber_cm⁻¹": 326}, "end": {"hydrogen_is": "H₂", "hydrogen": [{"nearest_O_Å": 2.278, "its_metals": "In at 2.16 Å (4 O)", "other_H_Å": 0.772, "Bader_charge_e": -0.11}, {"nearest_O_Å": 1.887, "its_metals": "In at 2.24 Å (4 O)", "other_H_Å": 0.772, "Bader_charge_e": 0.11}], "trapped_electrons": {"of_the_highest_filled_level": "Ga with 3 O has 23% (and gains 0.73 e), Zn with 4 O has 19% (and gains 0.40 e)", "closest_of_those_metals": "Ga–Zn at 2.68 Å, against 3.25 in the perfect film"}}, "end_over_the_start_eV": {"r²SCAN": 0.76, "HSE06": 0.77, "DD-PBE0": 0.79, "HISS": 0.91, "HSE06, relaxed": 0.77}, "barrier_eV": {"r²SCAN": 1.32, "HSE06": 1.45, "DD-PBE0": 1.49, "HISS": 1.65, "HSE06, relaxed": 1.45}, "barrier's_range_across_methods": {"eV": 0.32, "percent_of_their_mean": 22}, "zero-point_change_eV": -0.02, "rates": {"100 °C": {"prefactor_THz": 4.7, "log10_of_the_rate_per_second": {"HSE06": -6.9, "DD-PBE0": -7.5, "HISS": -9.6, "HSE06, relaxed": -6.9}, "range_in_decades": 2.7, "H's_rate_over_D's": 1.2}, "250 °C": {"prefactor_THz": 4.5, "log10_of_the_rate_per_second": {"HSE06": -1.3, "DD-PBE0": -1.7, "HISS": -3.2, "HSE06, relaxed": -1.3}, "range_in_decades": 1.9, "H's_rate_over_D's": 1.2}, "400 °C": {"prefactor_THz": 4.4, "log10_of_the_rate_per_second": {"HSE06": 1.8, "DD-PBE0": 1.5, "HISS": 0.3, "HSE06, relaxed": 1.8}, "range_in_decades": 1.5, "H's_rate_over_D's": 1.2}}, "notes": ["At the saddle, in r²SCAN, the highest filled level lies over the conduction edge or within 0.3 eV of it, so in a larger cell the band may take its electrons."]}, {"hop": "from two H on metals to one H on metal and a hydroxyl", "saddles_on_the_way": 1, "H_moves_Å": [2.46, 2.29], "film's_change": {"furthest_move": "Ga by 0.52 Å", "move_over_0.5_Å": "1 Ga and 1 O", "bonds_broken": "1 In–O", "bonds_made": "1 In–O"}, "saddle": {"its_unstable_mode_moves_most": "H", "hydrogen": [{"nearest_O_Å": 1.522, "its_metals": "Ga at 1.59 Å (2 O)", "other_H_Å": 2.875, "Bader_charge_e": 0.05}, {"nearest_O_Å": 2.7, "its_metals": "Zn at 1.75 Å (3 O), In at 1.97 Å (4 O)", "other_H_Å": 2.875, "Bader_charge_e": -0.45}], "atoms_within_3.5_Å_of_the_moving_H_xyz": "H 0.00 0.00 0.00; O -1.07 -0.37 1.01; Ga -0.62 0.27 -1.44; O 2.33 0.16 1.29; O -2.24 -0.67 -1.47; In -1.74 1.40 1.73; H 1.48 -1.71 -1.78; O 0.52 -2.62 1.38; Ga -2.96 -1.02 0.18; In -0.92 -1.75 2.66; O -1.10 1.33 -2.84; O 0.12 1.93 2.70; In 1.01 -3.24 -0.63; O -1.05 -3.19 -0.90; O -2.25 2.67 -0.08", "imaginary_wavenumber_cm⁻¹": 1083}, "end": {"hydrogen_is": "one H on metal and a hydroxyl", "hydrogen": [{"nearest_O_Å": 1.003, "next_O_Å": 1.67, "between_those_O_Å": 2.66, "nearest_O's_metals": "Ga at 1.97 Å (3 O), In at 2.14 Å (6 O)", "other_H_Å": 5.616, "Bader_charge_e": 0.63}, {"nearest_O_Å": 2.542, "its_metals": "In at 1.76 Å (4 O), Zn at 2.13 Å (5 O)", "other_H_Å": 5.616, "Bader_charge_e": -0.38}], "trapped_electrons": {"of_the_highest_filled_level": "Ga with 3 O has 25% (and gains 0.75 e), Zn with 4 O has 19% (and gains 0.39 e)", "closest_of_those_metals": "Ga–Zn at 2.57 Å, against 3.25 in the perfect film"}}, "end_over_the_start_eV": {"r²SCAN": -0.24, "HSE06": -0.31, "DD-PBE0": -0.3, "HISS": -0.21}, "barrier_eV": {"r²SCAN": 1.69, "HSE06": 1.89, "DD-PBE0": 1.93, "HISS": 2.19, "HSE06, relaxed": 1.89}, "barrier's_range_across_methods": {"eV": 0.5, "percent_of_their_mean": 26}, "zero-point_change_eV": -0.07, "rates": {"100 °C": {"prefactor_THz": 72.0, "log10_of_the_rate_per_second": {"r²SCAN": -9.0, "HSE06": -11.7, "DD-PBE0": -12.2, "HISS": -15.8, "HSE06, relaxed": -11.7}, "range_in_decades": 6.8, "H's_rate_over_D's": 2.8}, "250 °C": {"prefactor_THz": 31.0, "log10_of_the_rate_per_second": {"r²SCAN": -2.8, "HSE06": -4.7, "DD-PBE0": -5.1, "HISS": -7.6, "HSE06, relaxed": -4.7}, "range_in_decades": 4.8, "H's_rate_over_D's": 1.9}, "400 °C": {"prefactor_THz": 22.0, "log10_of_the_rate_per_second": {"r²SCAN": 0.7, "HSE06": -0.8, "DD-PBE0": -1.1, "HISS": -3.1, "HSE06, relaxed": -0.8}, "range_in_decades": 3.8, "H's_rate_over_D's": 1.7}}, "notes": ["At the end, relaxing in HSE06 led to another structure, with a move of 0.9 Å, so that has no value."]}], "notes": ["It also shifts to and from a neighbouring place, over less than 0.2 eV and with too low a barrier back to count as a hop."]}], "note_on_the_runs": "A run of rough relaxations has up to four, with the time of all and the steps of the longest.", "run_times": ["rough r²SCAN relaxations of a search, in our DFT code, 16 runs (175 atoms): 278 to 884 s each on 8 vCPUs (AMD EPYC).", "rough r²SCAN bands, with their saddles and descents, in our DFT code, 25 runs (175 atoms): 89 to 2,799 s each on 8 vCPUs (AMD EPYC).", "r²SCAN saddle search and single point, in our DFT code, 4 runs (175 atoms): 270 to 336 s each on 8 vCPUs (AMD EPYC).", "single points in HSE06, DD-PBE0, HISS, with the search for lower states, in our DFT code, 5 runs (175 atoms): 805 to 15,011 s each on 16 vCPUs (AMD EPYC, Intel Xeon).", "HSE06 saddle search and single point, in our DFT code (175 atoms): 2,856 s on 16 vCPUs (Intel Xeon).", "r²SCAN relaxation and single point, in our DFT code, 3 runs (175 atoms): 152 to 404 s each on 8 vCPUs (AMD EPYC, Intel Xeon).", "HSE06 relaxation and single point, in our DFT code, 2 runs (175 atoms): 428 to 1,123 s each on 16 vCPUs (AMD EPYC, Intel Xeon).", "the whole cell's rough r²SCAN force constants, by finite differences, in our DFT code, 4 runs (175 atoms): 169 to 197 s each on one H200.", "HSE06 saddle search and single point, in our DFT code, 2 runs (175 atoms): 37 to 40 s each on one H100.", "single points in HSE06, DD-PBE0, HISS, with the search for lower states, in our DFT code (175 atoms): 45 s on one H200.", "HSE06 relaxation and single point, in our DFT code (175 atoms): 26 s on one H200."]}